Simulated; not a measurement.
{"formula": "Fr3MgH5", "space_group": "I4/mcm", "property": "band gap", "method": {"name": "HSE06, without phonons or spin–orbit coupling, but for the values that name the coupling", "program": "dft", "known_error": "In our tests on 150 semiconductors to which it gave 1 to 4 eV, HSE06 missed the measured gap by 0.3 eV on average, and was up to about 1 eV too narrow in ionic ones."}, "notes": ["The change that spin–orbit coupling makes to the gap is from HSE06 made self-consistent with it.", "The remaining notes are on the crystal's structure and ground state.", "Nearly all the compounds of Fr from which the hull is built are copies of like elements' compounds, so a missing competing phase is likelier than usual."], "values": {"band_gap_eV": 3.13, "gap_type": "direct", "valence_top_at": "Γ", "conduction_bottom_at": "Γ", "least_direct_gap_eV": 3.13, "band_gap_with_spin_orbit_eV": 3.11, "least_direct_gap_with_spin_orbit_eV": 3.11}, "structure": {"cell": {"a": 8.373, "c": 12.809}, "sites": [["Fr", "4a", 0, 0, 0.25], ["Fr", "8h", 0.1796, 0.6796, 0], ["Mg", "4b", 0, 0.5, 0.25], ["H", "4c", 0, 0, 0], ["H", "16l", 0.1259, 0.6259, 0.3357]], "relaxed_in": "r²SCAN+rVV10", "starting_structure": "a guess, made by putting other elements into another crystal's structure, with its cell estimated from like compounds, by learned potentials and a fit to DFT's volumes"}, "ground_state": {"method": "r²SCAN+rVV10", "program": "dft", "energy_above_hull_meV_per_atom": 0, "band_gap_eV": 2.6, "band_gap_with_spin_orbit_eV": 2.6, "magnetic_order": "none"}, "run_times": {"this_property": ["HSE06 single point with band energies (18 atoms, 3×3×3 k-mesh, bands at 2 k-points): 20 s on 32 vCPUs (Intel Xeon).", "HSE06 single point (18 atoms, 2×2×2 k-mesh): 7 s on 16 vCPUs (Intel Xeon).", "HSE06+SOC single point (18 atoms, 2×2×2 k-mesh): 4.0 min on 32 vCPUs (Intel Xeon).", "Together these used 2.3 vCPU-hours."]}}